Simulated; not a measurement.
{"subject": "Segregation of O to the Σ3 (112)[1-10] symmetric tilt boundary of Mo (bcc)", "series": ["Guests at the Σ3 (112)[1-10] symmetric tilt boundary of Mo (bcc), in which the guest changes", "O at the grain boundaries of Mo (bcc), in which the boundary changes", "O at the Σ3 (112)[1-10] symmetric tilt boundary of bcc metals, in which the host changes"], "method": "Plane-wave PAW r²SCAN, at a cutoff of 540 eV, with no spin–orbit coupling, zero-point energy or entropy. The periodic cell has 120 sites and one guest for every 0.73 nm² of the boundary, 8.9 Å from its images. Its size is fixed, and its second boundary, whose atoms are held, is 12.9 Å away. The learned potential PET-MAD proposed forms at the boundary from 90 starts. r²SCAN relaxed 16 of those forms, mostly the likeliest to be lowest. The perfect crystal, in a cell of 128 sites, was searched likewise. The starts had the guest both on sites and in holes, and an atom that it replaces goes to the perfect crystal. A guest beside a vacancy wasn't tried, and a large one may lie lower there. Relaxations ran to 0.015 eV/Å, looser than the program's default, on 6 k-points with a Gaussian smearing of 0.25 eV. Each energy is a single point on 30 k-points, at a smearing of 0.15 eV, with a search for lower electronic states, extrapolated to no smearing. In those the program solves a few k-points and interpolates to the rest, which isn't its default, and the search's trials take a coarser mesh. The other cells' meshes are about as dense. The other methods are such single points on r²SCAN's lowest structures, scaled to their own volume of Mo: PBEsol (510 eV, lengths × 0.9932) and RPBE (510 eV, lengths × 1.008). Neighbours are an element's atoms up to 1.25 times as far as its nearest. A segregation energy is a form's energy less that of the guest's lowest form in the perfect crystal, so a negative one means that the boundary binds it. Whether the guest would dissolve or precipitate isn't tested.", "known_errors": "In our tests on 14 cases in metals, twice the area moved the lowest segregation energy by 0.04 eV on average (6% of the mean size, and at most 0.20 eV), and the change in the work of separation by 0.05 eV on average (5% of the mean size, and at most 0.39 eV). Harder searches on other potentials found a form over 0.05 eV lower, in the bulk or at the boundary, in none of 40 random cases, and on the faces in 1 of 40.", "lab_check": "This sort missed its lab check, of segregation energies in metals. Differences between guests' enthalpies in one metal were off by 0.43 eV, or 139% of their measured size. The median of three of our higher-energy boundaries stood for a polycrystal. Ours is the lowest site's energy at 0 K, while a measurement is made hot, and averages over many sites.", "clean_boundary": {"method": "r²SCAN", "crystal": "bcc", "sigma": 3, "disorientation_deg": 60.0, "energy_J_m2": 0.627, "excess_volume_A": 0.07, "work_of_separation_J_m2": 5.64, "roomiest_hole_radius_A": 1.95, "roomiest_hole_radius_in_the_bulk_A": 1.76, "repeat_in_coincidence_cells": 1, "found_by": "A search of 3,682 trials on interatomic potentials, ranked by the learned PET-MAD, varied the grains' slide, the boundary's number of atoms and its repeat, at the crystal's composition. r²SCAN relaxed the lowest candidates, and this is the lowest of those that ended soundly, or the simplest that ties with it."}, "in_the_perfect_crystal": [{"form": "interstitial", "r²SCAN": {"nearest_site_of_the_clean_cell_A": 1.74, "guest_to_neighbours_A": {"Mo": [1.95, 1.96, 1.96, 1.96]}, "guest_Voronoi_volume_A3": 10.2, "largest_move_of_the_host_A": 0.21, "guest_Bader_charge_e": -1.24}}, {"form": "in place of Mo", "r²SCAN": {"site_without_the_guest": {"neighbours": "14 Mo at a mean 2.91 Å", "Voronoi_volume_A3": 15.6}, "guest_off_that_site_A": 1.3, "guest_to_neighbours_A": {"Mo": [2.03, 2.18, 2.18, 2.19, 2.19]}, "guest_Voronoi_volume_A3": 13.4, "largest_move_of_the_host_A": 0.18, "guest_Bader_charge_e": -1.2, "above_the_lowest_eV": 0.33}}], "at_the_boundary": [{"form": "interstitial, on the plane", "such_places_per_nm2": 8.22, "r²SCAN": {"nearest_site_of_the_clean_cell_A": 1.85, "guest_to_neighbours_A": {"Mo": [2.03, 2.03, 2.12, 2.12, 2.24, 2.26]}, "guest_Voronoi_volume_A3": 9.7, "largest_move_of_the_host_A": 0.18, "guest_Bader_charge_e": -1.29, "segregation_energy_eV": -1.6}}, {"form": "interstitial, on the plane", "such_places_per_nm2": 16.45, "r²SCAN": {"nearest_site_of_the_clean_cell_A": 1.75, "guest_to_neighbours_A": {"Mo": [1.97, 1.97, 1.98, 2.0]}, "guest_Voronoi_volume_A3": 10.5, "largest_move_of_the_host_A": 0.25, "guest_Bader_charge_e": -1.24, "segregation_energy_eV": -0.89}}, {"form": "interstitial, 1.2 Å from the plane", "such_places_per_nm2": 16.45, "r²SCAN": {"nearest_site_of_the_clean_cell_A": 1.59, "guest_to_neighbours_A": {"Mo": [1.97, 2.01, 2.07, 2.21, 2.22, 2.34]}, "guest_Voronoi_volume_A3": 9.7, "largest_move_of_the_host_A": 0.42, "guest_Bader_charge_e": -1.28, "segregation_energy_eV": -0.8}}, {"form": "interstitial, 1.8 Å from the plane", "such_places_per_nm2": 32.9, "r²SCAN": {"nearest_site_of_the_clean_cell_A": 1.42, "guest_to_neighbours_A": {"Mo": [1.97, 1.97, 2.06, 2.21, 2.31]}, "guest_Voronoi_volume_A3": 10.1, "largest_move_of_the_host_A": 0.58, "guest_Bader_charge_e": -1.27, "segregation_energy_eV": -0.58}}, {"form": "interstitial, 2.3 Å from the plane", "such_places_per_nm2": 16.45, "r²SCAN": {"nearest_site_of_the_clean_cell_A": 1.47, "guest_to_neighbours_A": {"Mo": [1.96, 1.98, 2.03, 2.22, 2.22]}, "guest_Voronoi_volume_A3": 10.0, "largest_move_of_the_host_A": 0.49, "guest_Bader_charge_e": -1.27, "segregation_energy_eV": -0.45}}, {"form": "interstitial, 3.9 Å from the plane", "such_places_per_nm2": 16.45, "r²SCAN": {"nearest_site_of_the_clean_cell_A": 1.52, "guest_to_neighbours_A": {"Mo": [1.95, 1.96, 2.2, 2.23, 2.24, 2.25]}, "guest_Voronoi_volume_A3": 9.7, "largest_move_of_the_host_A": 0.43, "guest_Bader_charge_e": -1.29, "segregation_energy_eV": -0.26}}, {"form": "off its site, 0.2 Å from the plane, with one Mo site left empty 1.6 Å away", "such_places_per_nm2": 16.45, "r²SCAN": {"site_without_the_guest": {"neighbours": "13 Mo at a mean 2.89 Å", "Voronoi_volume_A3": 15.9}, "guest_off_that_site_A": 1.64, "guest_to_neighbours_A": {"Mo": [2.02, 2.1, 2.17, 2.17, 2.18]}, "guest_Voronoi_volume_A3": 13.3, "largest_move_of_the_host_A": 0.19, "guest_Bader_charge_e": -1.22, "segregation_energy_eV": -0.18}}, {"form": "interstitial, 3.3 Å from the plane", "such_places_per_nm2": 32.9, "r²SCAN": {"nearest_site_of_the_clean_cell_A": 1.54, "guest_to_neighbours_A": {"Mo": [1.94, 1.95, 2.17, 2.17, 2.28, 2.33]}, "guest_Voronoi_volume_A3": 9.7, "largest_move_of_the_host_A": 0.4, "guest_Bader_charge_e": -1.28, "segregation_energy_eV": -0.09}}, {"form": "in place of Mo, 1.5 Å from the plane (the tightest site)", "such_places_per_nm2": 16.45, "r²SCAN": {"site_without_the_guest": {"neighbours": "14 Mo at a mean 2.91 Å", "Voronoi_volume_A3": 15.6}, "guest_off_that_site_A": 1.33, "guest_to_neighbours_A": {"Mo": [2.08, 2.13, 2.15, 2.15, 2.19]}, "guest_Voronoi_volume_A3": 13.2, "largest_move_of_the_host_A": 0.23, "guest_Bader_charge_e": -1.21, "segregation_energy_eV": 0.08}}, {"form": "in place of Mo, 1.1 Å from the plane (the roomiest site)", "such_places_per_nm2": 8.22, "r²SCAN": {"site_without_the_guest": {"neighbours": "14 Mo at a mean 2.94 Å", "Voronoi_volume_A3": 16.2}, "guest_off_that_site_A": 1.3, "guest_to_neighbours_A": {"Mo": [2.04, 2.13, 2.18, 2.19, 2.19]}, "guest_Voronoi_volume_A3": 13.5, "largest_move_of_the_host_A": 0.2, "guest_Bader_charge_e": -1.21, "segregation_energy_eV": 0.22}}], "lowest_form": {"segregation_energy_eV": {"r²SCAN": -1.6, "PBEsol": -1.52, "RPBE": -1.38}, "agreement": "The methods agree on the sign. In r²SCAN, PBEsol and RPBE the boundary binds the guest. They span 0.22 eV, or 14% of the largest."}, "cohesion": {"method": "The cell is parted at the weakest cut that was found for the clean boundary (others may be as weak) by 13 Å of vacuum, with a dipole correction, and relaxed. The change in the work of separation is the guest's energy on the faces less that in its lowest form at the boundary (Rice and Wang's measure), so a positive one strengthens it and a negative one embrittles it. This is ideal brittle parting, with no plasticity, and it matters only as far as the guest gathers there. r²SCAN relaxed 5 of the potential's forms on the faces.", "lab_check": "This sort passed its lab check, of the sign of a guest's effect on cohesion in metals. Most of those measurements are loose, and the size of the change is unchecked.", "with_the_guest_in_its_lowest_form_on_or_just_under_either_face": {"form": "added, 1.4 Å beyond the outermost plane of a face", "r²SCAN": {"guest_to_neighbours_A": {"Mo": [1.91, 1.93]}, "largest_move_of_the_host_A": 0.1, "guest_Bader_charge_e": -1.06, "change_in_work_function_eV": 0.37, "segregation_energy_eV": -4.12}, "change_in_work_of_separation_eV_per_guest": {"r²SCAN": -2.51, "PBEsol": -2.49, "RPBE": -2.79}, "at_this_coverage": {"r²SCAN": {"J_m2": -0.55, "percent_of_the_clean_work": -9.8}}, "agreement": "The methods agree on the sign. In r²SCAN, PBEsol and RPBE it lowers the work of separation of the boundary. They span 0.30 eV, or 11% of the largest."}, "with_the_guest_left_where_that_cut_finds_it": {"form": "added, 1.4 Å beyond the outermost plane of a face", "r²SCAN": {"guest_to_neighbours_A": {"Mo": [1.91, 1.93]}, "largest_move_of_the_host_A": 0.1, "guest_Bader_charge_e": -1.06, "change_in_work_function_eV": 0.39, "segregation_energy_eV": -4.09}, "change_in_work_of_separation_eV_per_guest": {"r²SCAN": -2.49, "PBEsol": -2.47, "RPBE": -2.76}, "at_this_coverage": {"r²SCAN": {"J_m2": -0.55, "percent_of_the_clean_work": -9.7}}, "agreement": "The methods agree on the sign. In r²SCAN, PBEsol and RPBE it lowers the work of this parting, which isn't the easiest. They span 0.29 eV, or 11% of the largest."}}, "structure": {"about": "The lowest form at the boundary, relaxed in r²SCAN, in Å, from the guest outwards. The boundary is normal to z.", "cell": [[8.912, 0.0, 0.0], [4.456, 8.186, 0.0], [0.0, 0.0, 25.87]], "atoms": "O 0.00 0.00 0.00; Mo -0.01 1.38 1.48; Mo -0.01 1.39 -1.48; Mo -0.01 -1.58 -1.42; Mo -0.01 -1.58 1.41; Mo 2.23 0.29 0.00; Mo -2.24 0.29 0.00; Mo 2.25 -2.45 0.00; Mo -2.27 -2.45 0.00; Mo 2.23 -0.58 2.63; Mo 2.23 -0.58 -2.63; Mo -2.24 -0.58 -2.63; Mo -2.24 -0.58 2.63; Mo 2.22 3.04 0.00; Mo -2.23 3.04 0.00; Mo 0.00 0.34 3.91; Mo 0.00 0.34 -3.91; Mo 2.22 2.16 2.64; Mo 2.22 2.16 -2.64; Mo -2.24 2.16 2.64; Mo -2.23 2.16 -2.64; Mo -0.01 4.00 1.38; Mo -0.01 4.00 -1.38; Mo 0.00 -2.39 -3.92; Mo 0.00 -2.40 3.92; Mo 2.23 -3.31 -2.63; Mo 2.23 -3.32 2.63; Mo -2.24 -3.31 -2.63; Mo -2.24 -3.32 2.63; Mo 4.45 1.22 1.34; Mo 4.45 1.22 -1.34; Mo -4.46 -1.47 -1.36; Mo -4.46 -1.47 1.36; Mo 0.00 3.09 3.95; Mo 0.00 3.10 -3.95; Mo 2.23 1.25 5.19; Mo 2.23 1.26 -5.20; Mo -2.23 1.25 5.19; Mo -2.23 1.26 -5.20; Mo 2.23 -1.48 5.19; Mo 2.23 -1.48 -5.20; Mo -2.23 -1.48 5.19; Mo -2.23 -1.48 -5.20; Mo 4.45 0.34 3.91; Mo 4.45 0.35 -3.91; Mo 4.45 3.96 1.36; Mo 4.45 3.96 -1.36; Mo -4.46 -2.38 -3.91; Mo -4.46 -2.38 3.91; Mo 0.00 -0.57 6.48; Mo 0.00 -0.57 -6.49; Mo 4.45 3.07 3.91; Mo 4.45 3.07 -3.91; Mo 0.00 2.16 6.48; Mo 0.00 2.16 -6.48; Mo 2.23 3.98 5.20; Mo -2.23 3.98 5.20; Mo 2.23 3.98 -5.20; Mo -2.23 3.99 -5.20; Mo 0.00 -3.30 6.48; Mo 0.00 -3.30 -6.49; Mo -4.46 -0.57 6.48; Mo -4.46 -0.57 -6.48; Mo 2.23 0.34 7.77; Mo -2.23 0.34 7.77; Mo 2.23 0.34 -7.77; Mo -2.23 0.34 -7.77; Mo 4.45 2.16 6.48; Mo 4.45 2.16 -6.48; Mo 2.23 -2.39 7.77; Mo -2.23 -2.39 7.77; Mo 2.23 -2.39 -7.77; Mo -2.23 -2.39 -7.77; Mo -4.46 -3.29 6.49; Mo -4.46 -3.29 -6.49; Mo 2.22 3.07 7.77; Mo -2.23 3.07 7.77; Mo 2.22 3.07 -7.77; Mo -2.23 3.07 -7.77; Mo 0.00 1.25 9.05; Mo 0.00 1.25 -9.05; Mo 0.00 -1.48 9.04; Mo 0.00 -1.48 -9.05; Mo 0.00 3.97 9.04; Mo 0.00 3.97 -9.05; Mo 4.46 1.25 9.04; Mo 4.46 1.25 -9.04; Mo -4.46 -1.48 9.05; Mo -4.46 -1.48 -9.05; Mo -2.23 -0.56 10.33; Mo 2.23 -0.56 10.33; Mo -2.23 -0.56 -10.33; Mo 2.23 -0.56 -10.33; Mo -2.23 2.17 10.33; Mo 2.23 2.17 10.33; Mo -2.23 2.17 -10.33; Mo 2.23 2.17 -10.33; Mo 4.46 3.97 9.04; Mo 4.46 3.98 -9.05; Mo 2.23 -3.29 10.33; Mo -2.23 -3.29 10.33; Mo -2.23 -3.28 -10.33; Mo 2.23 -3.28 -10.33; Mo 0.00 0.34 11.58; Mo 0.00 0.34 -11.58; Mo 0.00 -2.38 11.58; Mo 0.00 -2.38 -11.58; Mo 0.00 3.07 11.58; Mo 0.00 3.07 -11.58; Mo 4.46 0.34 11.58; Mo 4.46 0.34 -11.58; Mo -4.45 -2.38 11.58; Mo -4.45 -2.38 -11.58; Mo 4.46 3.07 11.58; Mo 4.46 3.07 -11.58; Mo -2.23 1.27 12.93; Mo 2.23 1.27 12.93; Mo -2.23 -1.46 12.93; Mo 2.23 -1.46 12.93; Mo -2.23 4.00 12.93; Mo 2.23 4.00 12.93"}, "run_times": ["relaxations with the learned potential PET-MAD, which propose the guest's sites, 3 runs (120 to 128 atoms): 91 to 253 s each on 16 vCPUs (AMD EPYC, Intel Xeon).", "r²SCAN relaxation, 26 runs (120 to 129 atoms): 162 to 1,268 s each on 8 vCPUs (AMD EPYC).", "r²SCAN single point, with a search for lower electronic states, in the DFT code, 11 runs (120 to 129 atoms): 36 to 82 s each on one H200.", "PBEsol stresses of the perfect crystal, for its lattice, in the DFT code (1 atoms): 5 s on 16 vCPUs (AMD EPYC).", "PBEsol single point, with a search for lower electronic states, in the DFT code (129 atoms): 242 s on 16 vCPUs (AMD EPYC).", "PBEsol single point, with a search for lower electronic states, in the DFT code, 6 runs (120 to 128 atoms): 24 to 37 s each on one H200.", "RPBE stresses of the perfect crystal, for its lattice, in the DFT code (1 atoms): 4 s on 16 vCPUs (AMD EPYC).", "RPBE single point, with a search for lower electronic states, in the DFT code (129 atoms): 234 s on 16 vCPUs (AMD EPYC).", "RPBE single point, with a search for lower electronic states, in the DFT code, 4 runs (120 to 128 atoms): 25 to 40 s each on one H200.", "r²SCAN single point, with a search for lower electronic states, in the DFT code, 6 runs (120 to 121 atoms): 44 to 99 s each on one H100.", "RPBE single point, with a search for lower electronic states, in the DFT code, 2 runs (121 atoms): 30 to 49 s each on one H100.", "r²SCAN relaxation, 6 runs (120 to 121 atoms): 17 to 29 s each on one H100.", "r²SCAN relaxation (121 atoms): 16 s on one H200."]}